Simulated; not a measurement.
{"series": "Adsorption of TaCl5 on H-ended Si", "what_changes": "the face", "about": "These values are gathered from the members' own records, and the series may have further members that aren't given here. A pair of members is compared in the methods that have both. The methods disagree on it if two put it in opposite orders, each by more than any stated margin, and it's otherwise too close to tell if one is within that margin. Signs are counted likewise. A percentage is null where the mean size is within the margin. Agreement between methods doesn't show that they're right.", "quantities": [{"quantity": "adsorption energy, in eV", "methods_and_checks": ["Plane-wave PAW DFT, with one adsorbate in a periodic slab's cell. A learned potential proposed the poses, r²SCAN+rVV10 relaxed the best, and the other functionals took its lowest structure, which they relaxed again on metals and left as it was elsewhere, so another form may be lower in them. Each value is for the lowest structure found in which the adsorbate stays whole, counted from the clean slab and the free adsorbate, and is negative for binding. A member that reacted in every start, or in effect in its lowest structure, is missing. Reactions weren't searched for and no barrier was calculated, so a member with no remark on a lower product may be only metastable too. Members can also differ in their cell, as each one's coverage shows, and unlike surfaces in their slab's thickness and in how fully they're ended."], "members": [{"member": "Si(100)-(2×1), with one H on each dimer atom", "note": "0.8 per nm²; Ta bonded to the surface's H at 2.02 Å; its class is unchecked against measurements", "r²SCAN+rVV10": -0.75, "rev-vdW-DF2": -0.71, "RPBE-D3": -0.71, "HSE06-D3": -1.0, "ωB97M-V": -0.86}, {"member": "Si(110), with one H on each top Si atom", "note": "0.8 per nm²; Ta partly bonded to the surface's H at 2.49 Å; its class is unchecked against measurements", "r²SCAN+rVV10": -0.46, "rev-vdW-DF2": -0.44, "RPBE-D3": -0.46, "HSE06-D3": -0.67, "ωB97M-V": -0.56}, {"member": "Si(111), with one H on each top Si atom", "note": "0.9 per nm²; Ta partly bonded to the surface's H at 2.32 Å; its class is unchecked against measurements", "r²SCAN+rVV10": -0.39, "rev-vdW-DF2": -0.4, "RPBE-D3": -0.42, "HSE06-D3": -0.66, "ωB97M-V": -0.49}], "agreement": {"margin": 0.05, "all methods": {"on_each_member's_sign": {"agree": 3, "disagree": 0}, "on_each_pair's_order": {"agree": 2, "disagree": 0, "too_close_to_tell": 1}}, "rev-vdW-DF2 against r²SCAN+rVV10": {"on_each_member's_sign": {"agree": 3, "disagree": 0}, "on_each_pair's_order": {"agree": 2, "disagree": 0, "too_close_to_tell": 1}, "mean_difference": 0.0167, "mean_absolute_difference_as_percent_of_the_mean_size": 4.4, "mean_absolute_difference_in_changes_between_members_as_percent_of_their_mean_size": 13.9}, "RPBE-D3 against r²SCAN+rVV10": {"on_each_member's_sign": {"agree": 3, "disagree": 0}, "on_each_pair's_order": {"agree": 2, "disagree": 0, "too_close_to_tell": 1}, "mean_difference": 0.00333, "mean_absolute_difference_as_percent_of_the_mean_size": 4.4, "mean_absolute_difference_in_changes_between_members_as_percent_of_their_mean_size": 19.4}, "HSE06-D3 against r²SCAN+rVV10": {"on_each_member's_sign": {"agree": 3, "disagree": 0}, "on_each_pair's_order": {"agree": 2, "disagree": 0, "too_close_to_tell": 1}, "mean_difference": -0.243, "mean_absolute_difference_as_percent_of_the_mean_size": 45.6, "mean_absolute_difference_in_changes_between_members_as_percent_of_their_mean_size": 16.7}, "ωB97M-V against r²SCAN+rVV10": {"on_each_member's_sign": {"agree": 3, "disagree": 0}, "on_each_pair's_order": {"agree": 3, "disagree": 0}, "mean_difference": -0.103, "mean_absolute_difference_as_percent_of_the_mean_size": 19.4, "mean_absolute_difference_in_changes_between_members_as_percent_of_their_mean_size": 2.8}}}]}